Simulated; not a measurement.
{"reaction": "Rh(CH3)F5 + Al(CH3)3 → Rh(CH3)2F4 + Al(CH3)2F", "what": "Exchange of ligands in the gas: F on Rh changes places with CH3 on the Al of Al(CH3)3.", "about": "One reaction of two uncharged molecules in the gas. The first is a precursor for atomic layer or chemical vapour deposition, a fragment of one or the product of its earlier exchanges, and the other a co-reactant, etchant, by-product or radical that it may meet. Such reactions run where doses overlap, and are only analogues of those on a surface. The reaction was listed by rule, so the same pair may react faster in another way, and its molecules may never have been made. Each is taken as a monomer, though some, such as BH3 and many of Al's, dimerise. Formulas show which atoms are joined, and no multiple bonds.", "method": {"program": "PySCF 2.15.1, in Gaussian basis sets with density fitting. Elements beyond Kr have scalar-relativistic core potentials, and lighter ones no relativity.", "search": "The learned potential OrbMol-v2 searched each molecule's shapes, conformers and spins. It sought the path from random guesses with the bonds half made, and by drawing the free molecules together, and followed each saddle down on both sides. Isomers of one complex are taken to interconvert freely.", "structures": "The lowest few forms of each molecule and the lowest path's saddles were relaxed in ωB97X-D3(BJ), in def2-TZVP with def2-SVP on C and H. So were that path's intermediates, and the reactants' complex and the deepest one where the potential binds them by over 34 kJ/mol, in one whole spin. That functional also gave the harmonic vibrations (by finite differences), the dipoles, the Mayer bond orders and the Hirshfeld charges, whose free atoms are spherical, spin-restricted Hartree–Fock ones.", "energies": "Single points on those structures in def2-TZVPD, with no counterpoise correction. ωB97M-V is the main method, and each molecule has the spin that is lowest in it. Open shells are unrestricted, and so is a singlet saddle, pair's complex or molecule with a partly filled d shell, where ωB97X-D3(BJ) finds that lower. Those states were tested for stability only in that functional, from which the others start. The d⁰ molecules of Cr, Ru and Os were tested too, unless a doubt says otherwise, but are taken as open shells only where all four functionals prefer that by 8 kJ/mol or more, since exact exchange favours it. Other singlet molecules are restricted and untested. r²SCAN has no exact exchange, and usually puts barriers too low. Spin–orbit coupling is left out, but for the levels of free O, OH and halogen atoms, which are from separate first-order PBE0 runs in our DFT code.", "CCSD(T)": "On restricted Hartree–Fock orbitals with a frozen core, in def2-TZVPP, plus MP2's change on going to def2-QZVPP. It isn't extrapolated to a complete basis. Transition metals' outer s and p shells, and the d shells of Ga to Br and In to I, are correlated in these valence bases with no counterpoise correction, which overbinds their saddles and complexes (by up to 26 kJ/mol, or 39%, in a few tests in MP2).", "thermal_terms": "Ideal gases at 1 bar, of rigid rotors with unscaled harmonic vibrations, each in one conformer. The entropy of modes under about 100 cm⁻¹ is damped by Grimme's formula. All the methods share these terms.", "rates": "Transition-state theory from the free reactants over each saddle, with Eckart's tunnelling. That is in series with their meeting, as hard spheres 5 Å across, and with the products' parting, by detailed balance with such a meeting (or for a single product, with its falling apart at kT/h). They're forward rates, in the limit of high pressure, with any complex in a steady state. An error of 10 kJ/mol changes one eightfold at 300 °C. The shared entropies' error can be tenfold too, and isn't in the spread."}, "known_errors": ["Against measurements on small molecules, ωB97M-V missed three of our five marks. Its reaction enthalpies are off by 7 kJ/mol on average (8%) in 27 cases with no transition metal, which passed, and by 20 (24%) in 14 with one, which missed. Its 16 rates of abstraction are off threefold on average, which passed. Its 12 other rates are off twentyfold, and their changes between like cases by 106%, which missed. The worst are its only two of transition metals: Ti(NMe2)4 with NH3 is ten million times too slow, for no known reason, and Fe(CO)4 with H2, which changes spin, 20,000 times too fast. Its 20 activation energies are off by 7 kJ/mol (42%), which missed. In that order CCSD(T), which lacks that Ti case, is off by 6%, 16%, elevenfold, eightfold and 21%. Four more cases have no calculated rate. Nearly all the rates are of silanes and germanes, and none is of Mo, W, Ru, Rh or Ir, nor of an exchange between centres, a silylation, an addition to an oxo or a transfer of O.", "In 47 random cases with a rate, most of them small, a separate search from other random starts gave one over ten times higher in 1 (2%), by 300,000 times, and over ten times lower in 2.", "DFT refines only the potential's lowest saddle for a stage, unless that fails. "], "caution": "Some of these results are doubtful; see the notes after them.", "molecules": {"Rh(CH3)F5": {"spin": "quartet", "reacting_bonds": ["Rh–F 1.86 Å, order 0.84"], "charges_e": ["Rh +0.90"], "dipole_D": 4.8, "symmetry_number": 1}, "Al(CH3)3": {"spin": "singlet", "reacting_bonds": ["Al–C 1.96 Å, order 1.05"], "dipole_D": 0.01, "symmetry_number": 6}, "Rh(CH3)2F4": {"spin": "doublet", "reacting_bonds": ["Rh–C 2.04 Å, order 0.84"], "charges_e": ["Rh +0.72"], "dipole_D": 1.29, "symmetry_number": 2}, "Al(CH3)2F": {"spin": "singlet", "reacting_bonds": ["Al–F 1.67 Å, order 1.06"], "charges_e": ["Al +0.65"], "dipole_D": 1.97, "symmetry_number": 2}}, "reaction_enthalpy_at_298_K_kJ_mol": {"ωB97M-V": -392.5, "PW6B95-D3(BJ)": -381.6, "PBE0-D3(BJ)": -359.2, "r²SCAN-D4": -315.4, "CCSD(T)": -418.5, "range": "103.1 kJ/mol, 28% of their mean size", "signs": "agree"}, "of_which_zero_point_kJ_mol": 8.1, "reaction_entropy_at_298_K_J_mol_K": -15.4, "ωB97M-V_reaction_free_energy_at_1_bar_kJ_mol": {"100 °C": -387.0, "200 °C": -385.7, "300 °C": -384.5, "400 °C": -383.2}, "paths": [{"whole_spin": "doublet", "tries": 240, "path": "None was found, which doesn't show that the reaction is slow."}, {"whole_spin": "quartet", "tries": 240, "path": "The lowest found. A lower one may exist.", "stages": [{"no_barrier": "On the potential the free reactants can fall together into an intermediate with no barrier. ωB97X-D3(BJ) single points at 18 places on that approach, from +24 to -399 kJ/mol over those molecules in their lowest spins, show none over 4 kJ/mol, though one between two of them wouldn't show, and that functional and basis tend to bind more than ωB97M-V does."}, {"saddle_between": "an intermediate that of the reacting bonds has only the old Rh–F and the new Al–F and the products' complex, by descents in DFT", "imaginary_mode_cm-1": "78i", "enthalpy_over_the_free_reactants_at_298_K_kJ_mol": {"ωB97M-V": -391.3, "PW6B95-D3(BJ)": -380.5, "PBE0-D3(BJ)": -361.4, "r²SCAN-D4": -341.2, "range": "50.1 kJ/mol, 14% of their mean size", "signs": "agree"}, "of_which_zero_point_kJ_mol": 1.3, "entropy_at_298_K_J_mol_K": -165.6, "parting": ["Rh–F 2.70 Å, order 0.12", "Al–C 4.23 Å, order 0.00"], "forming": ["Rh–C 2.88 Å, order 0.23", "Al–F 1.72 Å, order 0.82"], "other_bonds_between_the_two": ["F–Al 1.89 Å, order 0.41"], "charge_on_the_first_reactants_atoms_e": -0.1, "spin_on_them": 2.13, "structure_Å": "Rh 0.00 0.00 0.00; C -1.11 -1.71 -0.18; H -1.22 -1.83 -1.26; H -0.50 -2.46 0.32; H -2.03 -1.45 0.35; F -0.75 0.57 -1.59; F 1.31 -0.86 -0.89; F 2.32 1.01 0.92; F 0.68 -0.75 1.70; F -1.28 0.82 0.97; Al 2.33 -0.04 2.29; C 3.58 -1.52 2.14; H 4.62 -1.20 2.34; H 3.57 -1.97 1.13; H 3.36 -2.33 2.86; C 0.55 2.81 -0.28; H 1.39 2.63 -0.95; H -0.43 3.04 -0.70; H 0.76 3.02 0.77; C 1.90 0.88 3.96; H 2.76 1.46 4.33; H 1.63 0.17 4.76; H 1.06 1.58 3.84"}], "lowest_complexes_found": [{"what": "the products' complex", "enthalpy_over_the_free_reactants_at_298_K_kJ_mol": {"ωB97M-V": -601.5, "PW6B95-D3(BJ)": -576.6, "PBE0-D3(BJ)": -548.1, "r²SCAN-D4": -487.6, "range": "113.9 kJ/mol, 21% of their mean size", "signs": "agree"}, "entropy_at_298_K_J_mol_K": -138.0, "parting": ["Rh–F 3.84 Å, order 0.00", "Al–C 3.64 Å, order 0.00"], "forming": ["Rh–C 2.02 Å, order 0.97", "Al–F 1.67 Å, order 1.05"], "other_bonds_between_the_two": ["F–Al 1.82 Å, order 0.60", "F–Al 1.80 Å, order 0.62"], "charge_on_the_first_reactants_atoms_e": -0.46, "spin_on_them": 1.88}, {"what": "an intermediate that of the reacting bonds has only the old Al–C and the new Al–F, off the path that was found", "enthalpy_over_the_free_reactants_at_298_K_kJ_mol": {"ωB97M-V": -502.3, "PW6B95-D3(BJ)": -478.5, "PBE0-D3(BJ)": -453.1, "r²SCAN-D4": -388.0, "range": "114.3 kJ/mol, 25% of their mean size", "signs": "agree"}, "entropy_at_298_K_J_mol_K": -147.1, "parting": ["Rh–F 2.92 Å, order 0.04", "Al–C 1.95 Å, order 1.13"], "forming": ["Rh–C 5.06 Å, order 0.00", "Al–F 1.67 Å, order 1.04"], "other_bonds_between_the_two": ["F–Al 1.73 Å, order 0.73"], "charge_on_the_first_reactants_atoms_e": -0.66, "spin_on_them": 1.06}, {"what": "the reactants' complex", "enthalpy_over_the_free_reactants_at_298_K_kJ_mol": {"ωB97M-V": -407.1, "PW6B95-D3(BJ)": -391.6, "PBE0-D3(BJ)": -376.1, "r²SCAN-D4": -354.3, "range": "52.8 kJ/mol, 14% of their mean size", "signs": "agree"}, "entropy_at_298_K_J_mol_K": -152.5, "parting": ["Rh–F 2.24 Å, order 0.22", "Al–C 1.95 Å, order 1.10"], "forming": ["Rh–C 4.22 Å, order 0.00", "Al–F 1.78 Å, order 0.65"], "other_bonds_between_the_two": ["F–Al 1.95 Å, order 0.39"], "charge_on_the_first_reactants_atoms_e": -0.12, "spin_on_them": 2.01}]}], "rates": {"whole_spin": "quartet", "caution": "Some of these results are doubtful; see the notes after them.", "°C": [100, 200, 300, 400], "log10_rate_constant_cm3_per_molecule_and_s": {"ωB97M-V": [-9.5, -9.5, -9.4, -9.4], "PW6B95-D3(BJ)": [-9.5, -9.5, -9.4, -9.4], "PBE0-D3(BJ)": [-9.5, -9.5, -9.4, -9.4], "r²SCAN-D4": [-9.5, -9.5, -9.4, -9.4], "range": [0.0, 0.0, 0.0, 0.0]}, "ωB97M-V_log10_chance_per_collision": [0.0, 0.0, 0.0, 0.0], "ωB97M-V_limited_at_300_°C_by": "the reactants' meeting, so this is only a ceiling, and the need to line up can make the real rate far lower", "ωB97M-V_tunnelling_factor_at_the_highest_saddle": [1.0, 1.0, 1.0, 1.0], "notes_on_the_results": {"caution": ["The doublet path has no rate, and may lie lower."]}}, "doubts": ["Some of these results are doubtful; see the notes after them."], "notes_on_the_results": {"caution": ["No doublet minimum was found for Rh(CH3)F5. In ωB97X-D3(BJ) every such start rearranged, the best to a form at least 264 kJ/mol lower, in which a new C–F bond has formed and a ligand has left the Rh. So the values below are for a high-lying quartet, and not for what would really be there."], "doubts": ["CCSD(T) is unsure for Rh(CH3)F5, whose T1 diagnostic is 0.060.", "In ωB97X-D3(BJ) Rh(CH3)F5 has a doublet form at least 264 kJ/mol lower, in which a new C–F bond has formed and a ligand has left the Rh, so it may not last.", "The rate is the quartet path's, which the products in their lowest spins can reach only by a change of spin. That crossing wasn't calculated, and can make it far slower, unless they can first form in that spin at little cost.", "Only one of the two searches found the lowest saddle, and it found no other near it. So this pair's saddles are easily missed, and a far lower one may exist.", "Its highest saddle lies below the free reactants in electronic energy, where transition-state theory overstates the rate.", "At 100 °C and 1 bar a complex's free energy in ωB97M-V is 162 kJ/mol under both the free reactants' and the products'. So once collisions have cooled it the pair can be held there, and the products may come far more slowly than this rate, which counts only free reactants.", "The doublet path has no rate, and may lie lower."]}, "run_times": ["search over shapes, conformers and spins, with the learned potential OrbMol-v2, 4 runs (10 to 13 atoms): 19 to 46 s each on 4 vCPUs (AMD EPYC, Intel Xeon).", "ωB97X-D3(BJ) relaxations and vibrations, and single points in four functionals, in PySCF, 2 runs (10 to 13 atoms): 1,330 to 6,199 s each on 8 vCPUs (AMD EPYC).", "ωB97X-D3(BJ) relaxations and vibrations, and single points in four functionals, in PySCF, 2 runs (10 to 13 atoms): 127 to 320 s each on 4 vCPUs (AMD EPYC).", "search for a reaction's path, with the learned potential OrbMol-v2, 4 runs (23 atoms): 628 to 1,693 s each on 16 vCPUs (AMD EPYC, Intel Xeon).", "ωB97X-D3(BJ) single points along a path, in PySCF (23 atoms): 4,077 s on 16 vCPUs (Intel Xeon).", "ωB97X-D3(BJ) saddle search and vibrations, and single points in four functionals, in PySCF (23 atoms): 16,788 s on 16 vCPUs (Intel Xeon).", "ωB97X-D3(BJ) relaxation of a complex, its vibrations, and single points in four functionals, in PySCF, 3 runs (23 atoms): 5,574 to 7,117 s each on 16 vCPUs (AMD EPYC, Intel Xeon).", "CCSD(T) in a triple-zeta basis, and MP2 in that and a quadruple-zeta one, in PySCF, 2 runs (10 to 13 atoms): 11,598 to 11,915 s each on 32 vCPUs (AMD EPYC).", "CCSD(T) in a triple-zeta basis, and MP2 in that and a quadruple-zeta one, in PySCF, 2 runs (10 to 13 atoms): 176 to 398 s each on 8 vCPUs (AMD EPYC)."]}